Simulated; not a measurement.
{"formula": "Ru2OF5", "space_group": "P3_121", "property": "orbital make-up of the electronic states", "method": {"name": "r²SCAN, with Löwdin's projections of the states", "program": "our DFT code", "known_error": "In our tests on 61 crystals, our DFT code and VASP agreed within 0.05 eV on a centre and 1 point on a share nine times in ten, but another choice of orbitals often changes a share by 10 to 60% of itself, and typically moves a centre by 0.1 eV, or by 0.3 for an early metal's d and 0.7 for a metal's p."}, "notes": ["Our DFT code projects the states on free atoms' orbitals, made orthogonal by Löwdin's method, and our own script averages over energy, so counts and shares are approximate.", "A shell's centre is the mean energy of the middle 80% of its filled states, over all its element's atoms, and its marks are the means around their 10% and 90% points. Its count includes its share of the bonds, so a formally empty shell has one too.", "What a shell has below the lowest energy that is counted, as in the 2s bands of N, O and F, is left out, so its count can be short.", "Energies are from the valence-band top, and states are counted down to −12 eV. A shell may have gaps between its marks, so its centre is a mean and needn't be a level. Weight in a distant band can pull a mark far out, and the centre too.", "The shares of the highest filled and the lowest empty state are means over any states that are degenerate with them. Those within 0.3 eV can differ, since a flatter band nearby can outweigh that state.", "The rest of the states lies in shells that aren't named, such as most elements' outer s, or in no orbital, as between the atoms. Most metals' empty p shells aren't projected on, so their neighbours' counts and shares take in part of that weight.", "The remaining notes are on the crystal's structure and ground state.", "r²SCAN can choose the wrong magnetic order, or give one to a crystal that really has none."], "caution": "The crystal's structure or ground state is in some doubt; see the notes after the results.", "values": {"filled_shells": {"Ru 4d": {"electrons_per_atom": 5.9, "centre_eV": -2.86, "lower_mark_eV": -7.7, "upper_mark_eV": -0.3}, "O 2p": {"electrons_per_atom": 4.5, "centre_eV": -5.52, "lower_mark_eV": -8.0, "upper_mark_eV": -3.0}, "F 2p": {"electrons_per_atom": 5.5, "centre_eV": -5.61, "lower_mark_eV": -7.6, "upper_mark_eV": -3.8}}, "shares_within_0.3_eV_of_the_valence_band_top_percent": {"Ru 4d": 72, "F 2p": 14, "O 2p": 10, "the rest": 3}, "shares_within_0.3_eV_of_the_conduction_band_bottom_percent": {"Ru 4d": 69, "O 2p": 21, "F 2p": 7, "the rest": 3}, "shares_of_the_highest_filled_state_percent": {"Ru 4d": 70, "F 2p": 15, "O 2p": 12, "the rest": 3}, "shares_of_the_lowest_empty_state_percent": {"Ru 4d": 69, "O 2p": 23, "F 2p": 5, "the rest": 4}, "other_spins_edge_below_the_valence_band_top_eV": 0.05, "other_spins_edge_above_the_conduction_band_bottom_eV": 0.02, "top_and_bottom_have_opposite_spins": false}, "structure": {"cell": {"a": 4.938, "c": 13.73}, "sites": [["Ru", "6c", 0.0181, 0.3255, 0.921], ["O", "3a", 0.9439, 0, "1/3"], ["F", "3b", 0.6938, 0, "5/6"], ["F", "6c", 0.0025, 0.6522, 0.4976], ["F", "6c", 0.3091, 0.6524, 0.3307]], "relaxed_in": "r²SCAN", "starting_structure": "a guess, made by putting other elements into another crystal's structure, and relaxing or resizing it with learned potentials"}, "ground_state": {"method": "r²SCAN", "program": "our DFT code", "energy_above_hull_meV_per_atom": 0, "magnetic_order": "ferrimagnetic"}, "notes_on_the_results": {"notes": ["The remaining notes are on the crystal's structure and ground state.", "In its magnetic order, a distortion shifts atoms by up to 0.02 Å, which is averaged out in the structure that is given.", "Without a U, the gap in r²SCAN of a compound with moments on an open d shell can be several times too narrow.", "The ground state leaves out spin–orbit coupling, which is strong on Ru, and can change or remove the moments, and with them the order and any gap."]}, "run_times": {"this_property": ["Our DFT code, r²SCAN single point with density of states (24 atoms, 147 k-points, 676-point k-mesh for the density of states, spin-polarised): 7.9 min on 16 vCPUs (AMD EPYC)."]}}